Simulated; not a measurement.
{"series": "Adsorption of the dimethylaminosilanes on Si(100)-(2×1), with one F on each dimer atom", "what_changes": "the number of amino groups", "about": "These values are gathered from the members' own records, and the series may have further members that aren't given here. A pair of members is compared in the methods that have both. The methods disagree on it if two put it in opposite orders, each by more than any stated margin, and it's otherwise too close to tell if one is within that margin. Signs are counted likewise. A percentage is null where the mean size is within the margin. Agreement between methods doesn't show that they're right.", "quantities": [{"quantity": "adsorption energy, in eV", "methods_and_checks": ["Plane-wave PAW DFT, with one adsorbate in a periodic slab's cell. A learned potential proposed the poses, r²SCAN+rVV10 relaxed the best, and the other functionals took its lowest structure, which they relaxed again on metals and left as it was elsewhere, so another form may be lower in them. Each value is for the lowest structure found in which the adsorbate stays whole, counted from the clean slab and the free adsorbate, and is negative for binding. A member that reacted in every start, or in effect in its lowest structure, is missing. Reactions weren't searched for and no barrier was calculated, so a member with no remark on a lower product may be only metastable too. Members can also differ in their cell, as each one's coverage shows, and unlike surfaces in their slab's thickness and in how fully they're ended."], "members": [{"member": "SiH4", "note": "0.8 per nm²; no bond to the surface; its class is unchecked against measurements", "r²SCAN+rVV10": -0.24, "rev-vdW-DF2": -0.21, "RPBE-D3": -0.16, "HSE06-D3": -0.27, "ωB97M-V": -0.28}, {"member": "SiH3(NMe2)", "note": "0.8 per nm²; no bond to the surface; the search also met a lower product of a reaction, at -1.20 eV in r²SCAN+rVV10; its class is unchecked against measurements", "r²SCAN+rVV10": -0.5, "rev-vdW-DF2": -0.44, "RPBE-D3": -0.37, "HSE06-D3": -0.5, "ωB97M-V": -0.53}, {"member": "SiH(NMe2)3", "note": "0.8 per nm²; no bond to the surface; its class is unchecked against measurements", "r²SCAN+rVV10": -0.59, "rev-vdW-DF2": -0.52, "RPBE-D3": -0.43, "HSE06-D3": -0.54, "ωB97M-V": -0.59}], "agreement": {"margin": 0.05, "all methods": {"on_each_member's_sign": {"agree": 3, "disagree": 0}, "on_each_pair's_order": {"agree": 2, "disagree": 0, "too_close_to_tell": 1}}, "rev-vdW-DF2 against r²SCAN+rVV10": {"on_each_member's_sign": {"agree": 3, "disagree": 0}, "on_each_pair's_order": {"agree": 3, "disagree": 0}, "mean_difference": 0.0533, "mean_absolute_difference_as_percent_of_the_mean_size": 12.0, "mean_absolute_difference_in_changes_between_members_as_percent_of_their_mean_size": 11.4}, "RPBE-D3 against r²SCAN+rVV10": {"on_each_member's_sign": {"agree": 3, "disagree": 0}, "on_each_pair's_order": {"agree": 3, "disagree": 0}, "mean_difference": 0.123, "mean_absolute_difference_as_percent_of_the_mean_size": 27.8, "mean_absolute_difference_in_changes_between_members_as_percent_of_their_mean_size": 22.9}, "HSE06-D3 against r²SCAN+rVV10": {"on_each_member's_sign": {"agree": 3, "disagree": 0}, "on_each_pair's_order": {"agree": 2, "disagree": 0, "too_close_to_tell": 1}, "mean_difference": 0.00667, "mean_absolute_difference_as_percent_of_the_mean_size": 6.0, "mean_absolute_difference_in_changes_between_members_as_percent_of_their_mean_size": 22.9}, "ωB97M-V against r²SCAN+rVV10": {"on_each_member's_sign": {"agree": 3, "disagree": 0}, "on_each_pair's_order": {"agree": 3, "disagree": 0}, "mean_difference": -0.0233, "mean_absolute_difference_as_percent_of_the_mean_size": 5.3, "mean_absolute_difference_in_changes_between_members_as_percent_of_their_mean_size": 11.4}}}]}